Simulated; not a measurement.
{"property": "nucleation of a metal on a surface: a small cluster, flat against heaped", "metal": "Sb", "atoms": 3, "substrate": "bare AlN(10-10)", "series": ["Sb clusters on bare AlN(10-10), by the number of atoms", "Clusters of 3 atoms on bare AlN(10-10), by the metal", "Clusters of 3 Sb atoms, by the substrate"], "slab": "The slab was cut from the bulk crystal, with 4 bilayers and a bare, relaxed back. The lowest 2 are held. Its cell has 96 atoms.", "method": "Plane-wave PAW DFT, with a dipole correction, a 2×2 k-mesh and 0.03 eV of Gaussian smearing, from which the energies are extrapolated to none. r²SCAN+rVV10 (cutoff 510 eV) chose the structures. PBEsol (510 eV) and rev-vdW-DF2 (510 eV) relaxed those again wherever they give a value, with no wider search. All are on r²SCAN+rVV10's lattice. In the DFT code each final energy had a search for lower electronic states with collinear spins, which doesn't try every magnetic order. There is no spin–orbit, zero-point or thermal term, and no vibrations were calculated. The free atom is in each method's lowest state, which needn't be the real atom's.", "search": "The learned potentials PET-MAD-S v1.6.0 and PET-OMat-S v1.0.0 (with D3) and a third one relaxed 370 random, grown and altered starts, and any that split or came within 4.3 Å of its periodic image was dropped. r²SCAN+rVV10 at 450 eV on a 1×1 k-mesh shifted off Γ began to relax 15 of their low structures, and went on with 8, of which 2 had the full settings. A potential also chose some of the relaxations' steps, but every structure here ends on DFT's own forces (at most 0.06 eV/Å, or 0.08 in the other relaxed methods).", "definitions": "A cluster is heaped if an atom sits on top of others, or stands over 1.2 Å above one and clearly further from the slab, so an upright one counts. Any other is called flat, and can be tilted, puckered or even three-dimensional. Either may be a saddle. One under which a bond of the slab has parted counts apart, as reacted. Reactions, alloying and defects weren't searched for. But for their difference, the energies are of the lower of flat and heaped, and a positive binding is a gain.", "known_errors": "This method missed our own marks against measurements. In r²SCAN+rVV10, dimers' binding on metals had a median error of 47% (0.09 eV; always guessing the measured median gives 34%), too strong in 6 of 14, with the right sign in 10 of 11 changes over 0.1 eV. Lone atoms' binding, nearly all on metals, had a median error of 26% (0.53 eV; always guessing the measured median gives 15%), too strong in 21 of 26, with the right sign in 48 of 62 changes over 0.1 eV. Whether the flat cluster of six is the lower gave the observed wetting in 50 of 59 pairs, and wrongly said 'wets' in 9 and 'does not wet' in 0, while guessing that metals alone are wetted gets 50. No nitride, silica or passivated face was among these. A search of twice the effort from another seed, on 25 random pairs of this sort, ended over 0.1 eV lower for 8 of 129 structures and as much higher for 1 (by at most 1.2 eV, or 11% of that one's binding against free atoms). It found 6 forms that the first hadn't, and missed 3. With a denser mesh (and a metal one layer thicker) or a wider sheet, the binding per atom of 12 clusters of four against free atoms moved by at most 0.09 eV (2%). Heaped less flat moved by at most 0.11 eV (10% of its mean size), but for one case whose new search missed the lowest heap, by 2.0 eV.", "energies_eV": {"heaped less flat, for the whole cluster (positive if flat is lower)": {"r²SCAN+rVV10": 1.33, "PBEsol": 1.43, "rev-vdW-DF2": 1.32}, "binding per atom, against lone adatoms": {"r²SCAN+rVV10": 0.7, "PBEsol": 0.82, "rev-vdW-DF2": 0.73}, "binding of the last atom, against a lone adatom": {"r²SCAN+rVV10": 0.68, "PBEsol": 0.77, "rev-vdW-DF2": 0.64}, "binding per atom, against free atoms": {"r²SCAN+rVV10": 3.01, "PBEsol": 3.25, "rev-vdW-DF2": 3.11}}, "agreement_on_the_sign": {"heaped less flat, for the whole cluster (positive if flat is lower)": "all 3 methods agree", "binding per atom, against lone adatoms": "all 3 methods agree"}, "structures_in_r²SCAN+rVV10": {"surface_cell_ang": [[10.56, 0.0], [-4.69, 8.77]], "flat": {"shape": "planar", "raised_atoms": 0, "distances_between_neighbours_ang": [2.86, 2.87, 3.39], "each_atom's_nearest_in_the_slab_ang": ["Al 2.85, Al 2.89", "N 2.13", "N 2.13"], "heights_over_the_clean_slab's_highest_atom_but_H_ang": [2.52, 2.06, 1.93], "largest_move_of_a_slab_atom_but_H_ang": 0.32, "bader_charge_e": -0.19, "atoms'_Hirshfeld_moments_muB": [0.3, 0.0, 0.3], "moment_of_the_cell_muB": 1.0, "highest_filled_and_lowest_empty_level_on_the_mesh_from_the_vacuum_eV": [-4.82, -4.06], "binding_within_the_cluster_lifted_off_and_frozen_eV": 4.49, "binding_of_that_frozen_cluster_to_the_slab_eV": 4.54, "distance_to_its_periodic_image_ang": 7.2, "atoms_from_its_middle_ang": ["Sb 0.78 -1.65 0.35", "Sb -1.54 -0.03 -0.11", "Sb 0.76 1.68 -0.24"], "nearest_slab_atoms_ang": ["N 1.20 0.98 -2.20", "N -1.49 -0.50 -2.19", "Al -0.53 -2.15 -2.14", "Al 2.01 -0.73 -2.10", "Al -0.28 3.76 -2.18", "Al -0.44 0.78 -3.07", "Al 2.34 2.25 -3.00", "Al -3.20 -0.72 -2.97"]}, "heaped": {"shape": "planar", "raised_atoms": 1, "distances_between_neighbours_ang": [2.71, 2.71], "each_atom's_nearest_in_the_slab_ang": ["Al 2.69", "N 3.94", "N 2.10"], "heights_over_the_clean_slab's_highest_atom_but_H_ang": [2.57, 3.96, 1.87], "largest_move_of_a_slab_atom_but_H_ang": 0.35, "bader_charge_e": -0.21, "atoms'_Hirshfeld_moments_muB": [0.5, -0.3, 0.5], "moment_of_the_cell_muB": 1.0, "highest_filled_and_lowest_empty_level_on_the_mesh_from_the_vacuum_eV": [-5.41, -4.26], "binding_within_the_cluster_lifted_off_and_frozen_eV": 3.92, "binding_of_that_frozen_cluster_to_the_slab_eV": 3.77, "distance_to_its_periodic_image_ang": 5.9, "atoms_from_its_middle_ang": ["Sb 1.01 -1.88 -0.23", "Sb -0.10 0.18 1.16", "Sb -0.90 1.70 -0.93"], "nearest_slab_atoms_ang": ["N -0.40 0.75 -2.73", "Al 0.50 -0.94 -2.70", "Al -1.90 3.57 -2.89", "Al -2.07 0.52 -3.63", "Al 0.73 2.01 -3.63", "N 1.95 -3.64 -2.83"]}}, "lone_adatom": {"binding_against_the_free_atom_eV": {"r²SCAN+rVV10": 2.31, "PBEsol": 2.43, "rev-vdW-DF2": 2.38}, "in_r²SCAN+rVV10": {"each_atom's_nearest_in_the_slab_ang": ["N 2.19"], "heights_over_the_clean_slab's_highest_atom_but_H_ang": [1.95], "largest_move_of_a_slab_atom_but_H_ang": 0.3, "bader_charge_e": -0.12, "atoms'_Hirshfeld_moments_muB": [0.8], "moment_of_the_cell_muB": 1.0, "highest_filled_and_lowest_empty_level_on_the_mesh_from_the_vacuum_eV": [-5.12, -3.54]}}, "free_atom's_unpaired_electrons": {"r²SCAN+rVV10": 3.0, "PBEsol": 3.0, "rev-vdW-DF2": 3.0, "HSE06+D3(BJ)": 3.0}, "clean_slab_in_r²SCAN+rVV10": {"band_edges_from_the_vacuum_on_a_2x2_mesh_through_Gamma_eV": [-5.83, -2.68]}, "other_runs": "Those of the lone adatom, the clean slab and the other references are in this pair's record of two atoms, and each smaller cluster's in its own.", "run_times": ["relaxations with a learned potential, and not DFT, 4 runs (99 atoms): 1 to 8 s each on one shared H100.", "search for a cluster's structures on the learned potential PET-MAD-S v1.6.0 (99 atoms): 305 s on 8 vCPUs (Intel Xeon).", "search for a cluster's structures on the learned potential PET-OMat-S v1.0.0 (99 atoms): 238 s on 8 vCPUs (Intel Xeon).", "r²SCAN+rVV10 points of a first look at a cluster, in the DFT code, 10 runs (99 atoms): 72 to 133 s each on 8 vCPUs (AMD EPYC 9755, Intel Xeon).", "r²SCAN+rVV10 points of a first look at a cluster (first steps chosen on PET-MAD-S v1.6.0, corrected to them), in the DFT code (99 atoms): 155 s on 8 vCPUs (Intel Xeon).", "r²SCAN+rVV10 points of a first look at a cluster (first steps chosen on PET-OMat-S v1.0.0, corrected to them), in the DFT code, 4 runs (99 atoms): 102 to 141 s each on 8 vCPUs (AMD EPYC 9755, Intel Xeon).", "r²SCAN+rVV10 points that relax a cluster, in the DFT code (99 atoms): 46 s on 8 vCPUs (Intel Xeon).", "r²SCAN+rVV10 points that relax a cluster (first steps chosen on PET-OMat-S v1.0.0, corrected to them), in the DFT code, 4 runs (99 atoms): 210 to 396 s each on 8 vCPUs (AMD EPYC, AMD EPYC 9755, Intel Xeon).", "r²SCAN+rVV10 points that relax a cluster, with the search for lower states, in the DFT code, 2 runs (99 atoms): 158 to 284 s each on 16 vCPUs (AMD EPYC, Intel Xeon).", "PBEsol points that relax a cluster, with the search for lower states, in the DFT code, 2 runs (99 atoms): 76 to 176 s each on 16 vCPUs (AMD EPYC, Intel Xeon).", "rev-vdW-DF2 points that relax a cluster, with the search for lower states, in the DFT code, 2 runs (99 atoms): 151 to 345 s each on 16 vCPUs (Intel Xeon, Intel Xeon 6975P-C).", "r²SCAN+rVV10 single points of a cluster lifted off its slab, with the search for lower states, in the DFT code, 2 runs (3 atoms): 90 to 95 s each on 8 vCPUs (AMD EPYC 9755, Intel Xeon)."]}